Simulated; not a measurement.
{"property": "local vibrational modes of a defect", "host": "wurtzite GaN", "formula": "GaN", "defect": "B on a site of Ga paired with a vacancy of N", "symbol": "B_Ga–v_N", "charge": "+1", "space_group_of_the_host": "P6_3mc", "series": ["Local modes of B on a site of Ga paired with another defect, in wurtzite GaN", "Local modes of B_Ga–v_N in wurtzite GaN, by charge", "Local modes of B_Ga–v_N(+1) across hosts"], "method": "Every value is calculated by DFT, and not measured, in the plane-wave PAW program VASP 6.6.1, and is in the meta-GGA r²SCAN unless it's under another method's name. The cell has 72 sites, on the lattice of r²SCAN in our DFT code, with one mean-value k-point, a cutoff of 500 eV and the PAW files B_GW, Ga_d_GW and N_GW_new. Its charge has a uniform background, and its forces no correction for that. Each run began with a rough one in PBEsol, from neutral atoms, whose mismatch in charge can set off a BRMIX warning there. The form and spin that it starts from were the lowest at this charge in HSE06, in a search of many sites, shapes and spins in our DFT code, on an earlier build, in which this charge is stable for some Fermi levels. That leaves out states whose carrier spreads into the host's bands. Such a search misses a lower form in about 4% of cases. r²SCAN relaxed that start, and moved the light atom (B#1) by ±0.02 Å along three axes. The other force constants began as the perfect supercell's in r²SCAN, with guessed springs for new bonds. Those that a local mode needs were then calculated, by further moves along it, until at least 95% of it lay along calculated moves. That analysis is by our own code. To compare methods, the screened hybrid HSE06 and the GGAs PBEsol and RPBE were each set to relax the defect in that cell, and to move it there along the highest of those modes, up to three (only the highest of a degenerate set), allowing for a small change in their shape. All keep that one lattice. Each method's own would change its values. There is no dispersion term, spin–orbit coupling, temperature or zero-point expansion of the lattice.", "lab_check": "For modes of heavier atoms, r²SCAN passed a check against 45 measured lines in semiconductors, with none in an oxide. It found no mode for one. Its harmonic values of the rest were 2.0% off on average and 9% at worst, and its changes between defects in one host were 8% off, with the right sign in 269 of the 270 that were over 3%. HSE06 was about 2% off, and PBEsol and RPBE 3 to 4% too low. Over both H and heavier atoms, 45 isotope shifts were 4.6% off. Most of the measured lines were read in abstracts, reviews and tables, and no mode in a gap of the host's bands was among them.", "known_error": "In 95 defects in oxides, nitrides and other crystals with wide gaps, a cell of about twice this size changed local modes by 0.5% on average and 2.6% at most, but for one that relaxed otherwise. A 2×2×2 k-mesh changed those of about 120 defects by 0.2% on average and 3% at most. Harder PAW files at 950 eV changed 115 defects' modes by 0.5% on average and 7% at most. Moving every atom changed three defects' by at most 0.2%. A mode near a band's edge can count as local in one cell and not in another, and one can be missed if it's weakly localised, above all in a gap, or if it lies mostly on a displaced neighbour. Under 1,000 cm⁻¹ HSE06's values, which come from its forces, are now and then rough. ", "definitions": "A local mode here lies outside the perfect crystal's phonon bands (over 1% above their top, or in a gap and 2.5% clear of them), and has at least 30% of its kinetic energy on the light atoms and their neighbours. The defect's other atoms may have modes of their own, which are given apart, and only where they were calculated and lie over 2% above the bands. The point group is that of the atoms within about 3 Å of the defect, to 0.05 Å. Modes that it makes degenerate are given as one, at their mean, since the cell's shape and its k-points can split them, and can lower the point group too. Wavenumbers are harmonic unless they're called anharmonic, and are for each element's commonest isotope. Whether a mode shows in infrared absorption or Raman scattering isn't calculated. A light atom's force constants and own wavenumbers are with every other atom held, along its three principal axes, and aren't lines of a spectrum. Its quartiles are those of the wavenumbers among which its kinetic energy along that axis is shared once all atoms move. Inside the host's bands these are rough, since they rest mostly on the perfect crystal's force constants, and are no sharp lines. A small v is a vacancy.", "structure_in_r²SCAN": {"shape": "One B lies 0.51 Å from a 4-fold site of Ga, with 3 N at 1.53 Å. A 4-fold site of N is empty, 2.46 Å from the B.", "point_group": "C3v", "atoms_Å": {"B#1": "0.000 0.000 0.000", "N#2": "-1.317 -0.764 -0.102", "N#3": "1.322 -0.759 -0.101", "N#4": "0.000 1.530 -0.102"}, "largest_force_left_eV/Å": 0.005}, "electrons_in_r²SCAN": {"net_spin_μB": 0, "least_gap_within_one_spin_at_the_k_point_eV": 3.03, "energies_of_other_net_spins_above_it_unrelaxed_eV": {"2 μB": 2.69}}, "top_of_the_host's_phonon_bands_in_r²SCAN": "742 cm⁻¹, from the force constants of a perfect cell of 156 sites. Those lack the long-range field of the longest longitudinal optical waves, which may lie higher, or in a gap. Without that field a gap among the optical bands can also close, and a mode in it then isn't listed.", "local_modes": [{"r²SCAN_wavenumber_cm⁻¹": 920, "degeneracy": 2, "split_in_this_cell_into_cm⁻¹": [928, 913], "lies": "24% above the host's phonon bands", "shares_of_its_kinetic_energy": {"B#1": 0.67, "N#2": 0.1, "N#3": 0.1, "N#4": 0.08}, "isotopes_in_r²SCAN": [{"change": "¹⁰B in place of ¹¹B at B#1", "wavenumber_cm⁻¹": 951, "shift_cm⁻¹": 30.4}], "by_method_cm⁻¹": {"r²SCAN": 928, "HSE06": 948, "PBEsol": 934, "RPBE": 955}, "methods'_range_as_%_of_their_mean": 2.8}, {"r²SCAN_wavenumber_cm⁻¹": 805, "degeneracy": 1, "lies": "9% above the host's phonon bands", "motion": "It's mostly a motion of other atoms, with under a tenth of its kinetic energy on B#1.", "shares_of_its_kinetic_energy": {"N#4": 0.31, "N#3": 0.31, "N#2": 0.3}, "moves_for_a_longest_of_1": {"B#1": "-0.01 -0.07 -0.09", "N#2": "-0.86 -0.46 0.10", "N#3": "0.87 -0.46 0.10", "N#4": "-0.01 0.99 0.10"}, "changes_of_bonds_with_those_moves": {"B#1–N#2": 0.92, "B#1–N#3": 0.94, "B#1–N#4": 1.04}, "by_method_cm⁻¹": {"r²SCAN": 805, "HSE06": 812, "PBEsol": 787, "RPBE": 807}, "methods'_range_as_%_of_their_mean": 3.1}, {"r²SCAN_wavenumber_cm⁻¹": 486, "degeneracy": 2, "split_in_this_cell_into_cm⁻¹": [487, 485], "lies": "in the gap between the host's phonon bands, from 342 to 538 cm⁻¹", "motion": "It's mostly a motion of other atoms, with under a tenth of its kinetic energy on B#1.", "shares_of_its_kinetic_energy": {"N#3": 0.28, "N#2": 0.28, "N#4": 0.27}, "by_method_cm⁻¹": {"r²SCAN": 487, "HSE06": 482, "PBEsol": 468, "RPBE": 471}, "methods'_range_as_%_of_their_mean": 3.9}, {"r²SCAN_wavenumber_cm⁻¹": 425, "degeneracy": 1, "lies": "in the gap between the host's phonon bands, from 342 to 538 cm⁻¹", "shares_of_its_kinetic_energy": {"B#1": 0.27, "N#2": 0.19, "N#4": 0.18, "N#3": 0.17}, "moves_for_a_longest_of_1": {"B#1": "0.00 -0.05 -1.00", "N#2": "-0.02 -0.06 -0.73", "N#3": "0.02 -0.05 -0.70", "N#4": "0.00 -0.03 -0.73"}, "direction_of_B#1's_move": "3° from the c axis", "isotopes_in_r²SCAN": [{"change": "¹⁰B in place of ¹¹B at B#1", "wavenumber_cm⁻¹": 430, "shift_cm⁻¹": 5.1}]}, {"r²SCAN_wavenumber_cm⁻¹": 415, "degeneracy": 2, "split_in_this_cell_into_cm⁻¹": [416, 413], "lies": "in the gap between the host's phonon bands, from 342 to 538 cm⁻¹", "shares_of_its_kinetic_energy": {"N#2": 0.21, "N#4": 0.21, "N#3": 0.2, "B#1": 0.19}, "isotopes_in_r²SCAN": [{"change": "¹⁰B in place of ¹¹B at B#1", "wavenumber_cm⁻¹": 418, "shift_cm⁻¹": 3.6}]}], "light_atoms_in_r²SCAN": [{"atom": "B#1", "neighbours_Å": {"N#2": 1.526, "N#3": 1.528, "N#4": 1.534}, "principal_axes": [{"axis": "-1.00 -0.04 0.00", "force_constant_eV/Å²": 26.2, "own_wavenumber_cm⁻¹": 804, "quartiles_cm⁻¹": [490, 930, 930]}, {"axis": "-0.04 1.00 0.00", "force_constant_eV/Å²": 25.3, "own_wavenumber_cm⁻¹": 791, "quartiles_cm⁻¹": [490, 910, 910]}, {"axis": "0.00 0.00 1.00", "force_constant_eV/Å²": 15.7, "own_wavenumber_cm⁻¹": 624, "quartiles_cm⁻¹": [420, 660, 730]}]}], "bonds_by_method_Å": {"mean from B#1 to N#2, N#3 and N#4": {"r²SCAN": 1.529, "HSE06": 1.529, "PBEsol": 1.531, "RPBE": 1.524}}, "host_crystal": {"primitive_cell_Å": ["3.1839 0.0000 0.0000", "-1.5920 2.7574 0.0000", "0.0000 0.0000 5.1846"], "supercell_matrices": {"72 sites": [[-2, 1, 1], [2, -1, 1], [3, 3, 1]]}}, "run_times": ["r²SCAN relaxation, force constants and local modes, in VASP, in the small cell (71 atoms): 4,343 s on 16 vCPUs (AMD EPYC).", "HSE06 relaxation and displacements, in VASP, in the small cell (71 atoms): 2,349 s on 32 vCPUs (AMD EPYC).", "PBEsol relaxation and displacements, in VASP, in the small cell (71 atoms): 603 s on 16 vCPUs (Intel Xeon).", "RPBE relaxation and displacements, in VASP, in the small cell (71 atoms): 752 s on 16 vCPUs (AMD EPYC).", "r²SCAN single point at another spin, in VASP, in the small cell (71 atoms): 205 s on 16 vCPUs (AMD EPYC)."]}